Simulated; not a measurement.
{"series": "Pairs of La on a site of Zr with a defect on a site of O in polar Hf0.5Zr0.5O2 with its cations ordered, at the charge 0", "what_changes": "the partner", "about": "These values are gathered from the members' own records, and the series may have further members that aren't given here. A pair of members is compared in the methods that have both. The methods disagree on it if two put it in opposite orders, each by more than any stated margin, and it's otherwise too close to tell if one is within that margin. Signs are counted likewise. A percentage is null where the mean size is within the margin. Agreement between methods doesn't show that they're right.", "quantities": [{"quantity": "the relaxation volume, in Å³", "methods_and_checks": ["Plane-wave PAW DFT, from supercells' stresses, with each method on its own lattice. Against measurements, and as a share of their mean size, HSE06 missed the volumes of 12 dopants in Si, Ge, GaAs and diamond by 20% on average, the pressure shifts of 16 levels in Si, Ge, GaAs and InP by 19%, and the traceless dipoles of 6 defects in Si and diamond by 26%, with every clear sign right. Most of those levels' shifts are largely the band's own. No other host was checked, and so no oxide or nitride."], "members": [{"member": "C on a site of O", "HSE06": 15.7, "DD-r²SCAN": 15.5, "r²SCAN": 15.6}, {"member": "F on a site of O", "HSE06": 13.5, "DD-r²SCAN": 13.1, "r²SCAN": 13.2}, {"member": "N on a site of O", "HSE06": 12.8, "DD-r²SCAN": 12.6, "r²SCAN": 12.7}, {"member": "a vacancy of O", "HSE06": 8.4, "DD-r²SCAN": 8.2, "r²SCAN": 8.1}], "agreement": {"margin": 0.7, "all methods": {"on_each_member's_sign": {"agree": 4, "disagree": 0}, "on_each_pair's_order": {"agree": 5, "disagree": 0, "too_close_to_tell": 1}}, "DD-r²SCAN against HSE06": {"on_each_member's_sign": {"agree": 4, "disagree": 0}, "on_each_pair's_order": {"agree": 5, "disagree": 0, "too_close_to_tell": 1}, "mean_difference": -0.25, "mean_absolute_difference_as_percent_of_the_mean_size": 2.0, "mean_absolute_difference_in_changes_between_members_as_percent_of_their_mean_size": 2.7}, "r²SCAN against HSE06": {"on_each_member's_sign": {"agree": 4, "disagree": 0}, "on_each_pair's_order": {"agree": 5, "disagree": 0, "too_close_to_tell": 1}, "mean_difference": -0.2, "mean_absolute_difference_as_percent_of_the_mean_size": 1.6, "mean_absolute_difference_in_changes_between_members_as_percent_of_their_mean_size": 3.5}}}]}